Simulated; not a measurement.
{"reaction": "Ru(C2H5)Cp(CO)2 + CH3CH2OH → Ru(CH3CH2O)(C2H5)(CO)2 + CpH", "what": "Protolysis in the gas: the CH3CH2O of CH3CH2OH takes the place of Cp on Ru, and that leaves with its H.", "abbreviations": {"CpH": "cyclopentadiene, C5H6", "Cp": "cyclopentadienyl, C5H5"}, "about": "One reaction of two uncharged molecules in the gas. The first is a precursor for atomic layer or chemical vapour deposition, a fragment of one or the product of its earlier exchanges, and the other a co-reactant, etchant, by-product or radical that it may meet. Such reactions run where doses overlap, and are only analogues of those on a surface. The reaction was listed by rule, so the same pair may react faster in another way, and its molecules may never have been made. Each is taken as a monomer, though some, such as BH3 and many of Al's, dimerise. Formulas show which atoms are joined, and no multiple bonds.", "method": {"program": "PySCF 2.15.1, in Gaussian basis sets with density fitting. Elements beyond Kr have scalar-relativistic core potentials, and lighter ones no relativity.", "search": "The learned potential OrbMol-v2 searched each molecule's shapes, conformers and spins. It sought the path from random guesses with the bonds half made, and by drawing the free molecules together, and followed each saddle down on both sides. Isomers of one complex are taken to interconvert freely.", "structures": "The lowest few forms of each molecule and the lowest path's saddles were relaxed in ωB97X-D3(BJ), in def2-TZVP with def2-SVP on C and H. So were that path's intermediates, and the reactants' complex and the deepest one where the potential binds them by over 34 kJ/mol, in one whole spin. That functional also gave the harmonic vibrations (by finite differences), the dipoles, the Mayer bond orders and the Hirshfeld charges, whose free atoms are spherical, spin-restricted Hartree–Fock ones.", "energies": "Single points on those structures in def2-TZVPD, with no counterpoise correction. ωB97M-V is the main method, and each molecule has the spin that is lowest in it. Open shells are unrestricted, and so is a singlet saddle, pair's complex or molecule with a partly filled d shell, where ωB97X-D3(BJ) finds that lower. Those states were tested for stability only in that functional, from which the others start. The d⁰ molecules of Cr, Ru and Os were tested too, unless a doubt says otherwise, but are taken as open shells only where all four functionals prefer that by 8 kJ/mol or more, since exact exchange favours it. Other singlet molecules are restricted and untested. r²SCAN has no exact exchange, and usually puts barriers too low. Spin–orbit coupling is left out, but for the levels of free O, OH and halogen atoms, which are from separate first-order PBE0 runs in our DFT code.", "thermal_terms": "Ideal gases at 1 bar, of rigid rotors with unscaled harmonic vibrations, each in one conformer. The entropy of modes under about 100 cm⁻¹ is damped by Grimme's formula. All the methods share these terms.", "rates": "Transition-state theory from the free reactants over each saddle, with Eckart's tunnelling. That is in series with their meeting, as hard spheres 5 Å across, and with the products' parting, by detailed balance with such a meeting (or for a single product, with its falling apart at kT/h). They're forward rates, in the limit of high pressure, with any complex in a steady state. An error of 10 kJ/mol changes one eightfold at 300 °C. The shared entropies' error can be tenfold too, and isn't in the spread."}, "known_errors": ["Against measurements on small molecules, ωB97M-V missed three of our five marks. Its reaction enthalpies are off by 7 kJ/mol on average (8%) in 27 cases with no transition metal, which passed, and by 20 (24%) in 14 with one, which missed. Its 16 rates of abstraction are off threefold on average, which passed. Its 12 other rates are off twentyfold, and their changes between like cases by 106%, which missed. The worst are its only two of transition metals: Ti(NMe2)4 with NH3 is ten million times too slow, for no known reason, and Fe(CO)4 with H2, which changes spin, 20,000 times too fast. Its 20 activation energies are off by 7 kJ/mol (42%), which missed. In that order CCSD(T), which lacks that Ti case, is off by 6%, 16%, elevenfold, eightfold and 21%. Four more cases have no calculated rate. Nearly all the rates are of silanes and germanes, and none is of Mo, W, Ru, Rh or Ir, nor of an exchange between centres, a silylation, an addition to an oxo or a transfer of O.", "In 47 random cases with a rate, most of them small, a separate search from other random starts gave one over ten times higher in 1 (2%), by 300,000 times, and over ten times lower in 2.", "DFT refines only the potential's lowest saddle for a stage, unless that fails. "], "molecules": {"Ru(C2H5)Cp(CO)2": {"spin": "singlet", "reacting_bonds": ["Ru–C 2.25 Å, order 0.38; summed over that group's 5 donor atoms, 1.82"], "charges_e": ["Ru +0.33"], "dipole_D": 2.94, "symmetry_number": 1}, "CH3CH2OH": {"spin": "singlet", "reacting_bonds": ["H–O 0.96 Å, order 0.98"], "dipole_D": 1.66, "symmetry_number": 1}, "Ru(CH3CH2O)(C2H5)(CO)2": {"spin": "singlet", "reacting_bonds": ["Ru–O 1.89 Å, order 0.69"], "charges_e": ["Ru +0.44"], "dipole_D": 1.35, "symmetry_number": 1}, "CpH": {"spin": "singlet", "reacting_bonds": ["H–C 1.11 Å, order 0.92"], "dipole_D": 0.49, "symmetry_number": 2}}, "reaction_enthalpy_at_298_K_kJ_mol": {"ωB97M-V": 178.2, "PW6B95-D3(BJ)": 165.8, "PBE0-D3(BJ)": 160.6, "r²SCAN-D4": 139.0, "range": "39.2 kJ/mol, 24% of their mean size", "signs": "agree"}, "of_which_zero_point_kJ_mol": -4.6, "reaction_entropy_at_298_K_J_mol_K": 17.7, "ωB97M-V_reaction_free_energy_at_1_bar_kJ_mol": {"100 °C": 171.9, "200 °C": 170.7, "300 °C": 169.6, "400 °C": 168.6}, "paths": [{"whole_spin": "singlet", "tries": 276, "path": "The lowest found. A lower one may exist.", "stages": [{"saddle_between": "the reactants' complex and the products' complex, by descents on the potential, whose saddle is like this one", "imaginary_mode_cm-1": "728i", "enthalpy_over_the_free_reactants_at_298_K_kJ_mol": {"ωB97M-V": 131.8, "PW6B95-D3(BJ)": 123.6, "PBE0-D3(BJ)": 109.7, "r²SCAN-D4": 87.8, "range": "44.0 kJ/mol, 39% of their mean size", "signs": "agree"}, "of_which_zero_point_kJ_mol": -9.4, "entropy_at_298_K_J_mol_K": -176.5, "parting": ["Ru–C 2.49 Å, order 0.27; summed over that group's 5 donor atoms, 0.70", "H–O 1.39 Å, order 0.25"], "forming": ["Ru–O 2.04 Å, order 0.46", "H–C 1.25 Å, order 0.64"], "charge_on_the_first_reactants_atoms_e": 0.11, "structure_Å": "Ru 0.00 0.00 0.00; C -0.14 -1.62 1.28; H -1.17 -1.97 1.44; H 0.43 -2.45 0.83; C 0.49 -1.20 2.60; H 1.55 -0.93 2.47; H -0.02 -0.33 3.06; H 0.45 -2.02 3.34; C 2.01 1.75 1.18; H 2.45 1.43 2.12; C 0.70 2.17 1.01; H -0.03 2.33 1.80; C 0.52 2.52 -0.41; H -0.39 2.93 -0.85; C 1.72 2.32 -1.05; H 1.90 2.49 -2.12; C 2.69 1.76 -0.11; H 3.76 1.98 -0.19; C -0.83 -1.04 -1.25; O -1.36 -1.70 -2.02; C -1.67 0.58 0.59; O -2.71 0.90 0.97; C 2.14 -0.97 -2.86; H 1.13 -0.60 -3.09; H 2.84 -0.12 -2.96; H 2.41 -1.72 -3.63; C 2.21 -1.58 -1.47; H 3.24 -1.95 -1.28; H 1.55 -2.46 -1.40; O 1.88 -0.66 -0.45; H 2.57 0.54 -0.38"}], "lowest_complexes_found": [{"what": "the products' complex", "enthalpy_over_the_free_reactants_at_298_K_kJ_mol": {"ωB97M-V": 111.6, "PW6B95-D3(BJ)": 107.9, "PBE0-D3(BJ)": 102.9, "r²SCAN-D4": 81.3, "range": "30.3 kJ/mol, 30% of their mean size", "signs": "agree"}, "entropy_at_298_K_J_mol_K": -169.2, "parting": ["Ru–C 2.47 Å, order 0.26; summed over that group's 5 donor atoms, 0.54", "H–O 4.60 Å, order 0.00"], "forming": ["Ru–O 1.96 Å, order 0.67", "H–C 1.10 Å, order 0.92"], "charge_on_the_first_reactants_atoms_e": 0.23}]}], "rates": {"°C": [100, 200, 300, 400], "log10_rate_constant_cm3_per_molecule_and_s": {"ωB97M-V": [-34.3, -30.2, -27.6, -25.7], "PW6B95-D3(BJ)": [-33.1, -29.3, -26.8, -25.1], "PBE0-D3(BJ)": [-31.4, -27.8, -25.6, -24.0], "r²SCAN-D4": [-28.4, -25.4, -23.6, -22.3], "range": [5.9, 4.8, 4.0, 3.4]}, "ωB97M-V_log10_chance_per_collision": [-24.8, -20.8, -18.2, -16.4], "ωB97M-V_limited_at_300_°C_by": "a saddle", "ωB97M-V_tunnelling_factor_at_the_highest_saddle": [1.0, 1.0, 1.0, 1.0]}, "run_times": ["search over shapes, conformers and spins, with the learned potential OrbMol-v2, 4 runs (9 to 22 atoms): 20 to 219 s each on 4 vCPUs (AMD EPYC, Intel Xeon).", "ωB97X-D3(BJ) relaxations and vibrations, and single points in four functionals, in PySCF, 2 runs (20 to 22 atoms): 4,046 to 8,125 s each on 8 vCPUs (AMD EPYC).", "ωB97X-D3(BJ) relaxations and vibrations, and single points in four functionals, in PySCF, 2 runs (9 to 11 atoms): 112 to 154 s each on 4 vCPUs (AMD EPYC, Intel Xeon).", "search for a reaction's path, with the learned potential OrbMol-v2, 3 runs (31 atoms): 2,094 to 2,478 s each on 16 vCPUs (AMD EPYC).", "ωB97X-D3(BJ) saddle search and vibrations, and single points in four functionals, in PySCF (31 atoms): 4,230 s on 16 vCPUs (AMD EPYC).", "ωB97X-D3(BJ) relaxation of a complex, its vibrations, and single points in four functionals, in PySCF (31 atoms): 4,428 s on 16 vCPUs (AMD EPYC)."]}